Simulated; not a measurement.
{"series": "Ordered monolayers: R = biphenyl-4-yl; Si–H* + R–CH=CH₂ → Si–CH₂CH₂R*", "what_changes": "the face", "about": "These values are gathered from the members' own records, and the series may have further members that aren't given here. A pair of members is compared in the methods that have both. The methods disagree on it if two put it in opposite orders, each by more than any stated margin, and it's otherwise too close to tell if one is within that margin. Signs are counted likewise. A percentage is null where the mean size is within the margin. Agreement between methods doesn't show that they're right.", "quantities": [{"quantity": "the energy of the equation, per molecule, in eV", "methods_and_checks": ["Plane-wave PAW DFT in VASP 6.6.1, at 0 K with no vibrations. rev-vdW-DF2 relaxed the structures, and r²SCAN+rVV10, optB88-vdW and BEEF-vdW are single points on those. Each member's value is that of its density nearest to close packing, of up to three, leaving out any so crowded that a sparser layer is over 0.1 eV lower per molecule and lower even per area, and if possible any with an unbound molecule. Its note gives that density, which also moves its values. These calculations missed our marks against measured monolayers, as their changes of work function are off by 69 to 87%, mostly too negative, and their energies are unchecked. A second, harder search of 55 random layers found a packing over 0.1 eV lower for 3 of them, by up to 0.3 eV (16%). It moved their changes of work function, which depend strongly on the packing, by about 0.14 eV (12%) on average, and by up to 1.6 eV."], "members": [{"member": "Si(100)-(2×1), with one H on each dimer atom", "note": "At 3.38 molecules per nm².", "rev-vdW-DF2": -1.94, "r²SCAN+rVV10": -2.02, "optB88-vdW": -2.2, "BEEF-vdW": -1.6}, {"member": "Si(111), with one H on each top Si atom", "note": "At 3.91 molecules per nm².", "rev-vdW-DF2": -2.04, "r²SCAN+rVV10": -2.12, "optB88-vdW": -2.29, "BEEF-vdW": -1.73}], "agreement": {"margin": 0.1, "all methods": {"on_each_member's_sign": {"agree": 2, "disagree": 0}, "on_each_pair's_order": {"agree": 0, "disagree": 0, "too_close_to_tell": 1}}, "r²SCAN+rVV10 against rev-vdW-DF2": {"on_each_member's_sign": {"agree": 2, "disagree": 0}, "on_each_pair's_order": {"agree": 0, "disagree": 0, "too_close_to_tell": 1}, "mean_difference": -0.08, "mean_absolute_difference_as_percent_of_the_mean_size": 4.0, "mean_absolute_difference_in_changes_between_members_as_percent_of_their_mean_size": 0.0}, "optB88-vdW against rev-vdW-DF2": {"on_each_member's_sign": {"agree": 2, "disagree": 0}, "on_each_pair's_order": {"agree": 0, "disagree": 0, "too_close_to_tell": 1}, "mean_difference": -0.255, "mean_absolute_difference_as_percent_of_the_mean_size": 12.8, "mean_absolute_difference_in_changes_between_members_as_percent_of_their_mean_size": 10.0}, "BEEF-vdW against rev-vdW-DF2": {"on_each_member's_sign": {"agree": 2, "disagree": 0}, "on_each_pair's_order": {"agree": 0, "disagree": 0, "too_close_to_tell": 1}, "mean_difference": 0.325, "mean_absolute_difference_as_percent_of_the_mean_size": 16.3, "mean_absolute_difference_in_changes_between_members_as_percent_of_their_mean_size": 30.0}}}, {"quantity": "the change of work function, in eV", "methods_and_checks": ["Plane-wave PAW DFT in VASP 6.6.1, at 0 K with no vibrations. rev-vdW-DF2 relaxed the structures, and r²SCAN+rVV10, optB88-vdW and BEEF-vdW are single points on those. Each member's value is that of its density nearest to close packing, of up to three, leaving out any so crowded that a sparser layer is over 0.1 eV lower per molecule and lower even per area, and if possible any with an unbound molecule. Its note gives that density, which also moves its values. These calculations missed our marks against measured monolayers, as their changes of work function are off by 69 to 87%, mostly too negative, and their energies are unchecked. A second, harder search of 55 random layers found a packing over 0.1 eV lower for 3 of them, by up to 0.3 eV (16%). It moved their changes of work function, which depend strongly on the packing, by about 0.14 eV (12%) on average, and by up to 1.6 eV."], "members": [{"member": "Si(100)-(2×1), with one H on each dimer atom", "note": "At 3.38 molecules per nm².", "rev-vdW-DF2": -0.57, "r²SCAN+rVV10": -0.56, "optB88-vdW": -0.57, "BEEF-vdW": -0.56}, {"member": "Si(111), with one H on each top Si atom", "note": "At 3.91 molecules per nm².", "rev-vdW-DF2": -0.46, "r²SCAN+rVV10": -0.45, "optB88-vdW": -0.46, "BEEF-vdW": -0.46}], "agreement": {"margin": 0.3, "all methods": {"on_each_member's_sign": {"agree": 2, "disagree": 0}, "on_each_pair's_order": {"agree": 0, "disagree": 0, "too_close_to_tell": 1}}, "r²SCAN+rVV10 against rev-vdW-DF2": {"on_each_member's_sign": {"agree": 2, "disagree": 0}, "on_each_pair's_order": {"agree": 0, "disagree": 0, "too_close_to_tell": 1}, "mean_difference": 0.01, "mean_absolute_difference_as_percent_of_the_mean_size": 1.9, "mean_absolute_difference_in_changes_between_members_as_percent_of_their_mean_size": null}, "optB88-vdW against rev-vdW-DF2": {"on_each_member's_sign": {"agree": 2, "disagree": 0}, "on_each_pair's_order": {"agree": 0, "disagree": 0, "too_close_to_tell": 1}, "mean_difference": 0.0, "mean_absolute_difference_as_percent_of_the_mean_size": 0.0, "mean_absolute_difference_in_changes_between_members_as_percent_of_their_mean_size": null}, "BEEF-vdW against rev-vdW-DF2": {"on_each_member's_sign": {"agree": 2, "disagree": 0}, "on_each_pair's_order": {"agree": 0, "disagree": 0, "too_close_to_tell": 1}, "mean_difference": 0.005, "mean_absolute_difference_as_percent_of_the_mean_size": 1.0, "mean_absolute_difference_in_changes_between_members_as_percent_of_their_mean_size": null}}}]}